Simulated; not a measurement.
{"series": "Single impacts of Ar on bare MgO(100), along the normal, aimed at a point 0.1 Å from the highest Mg atom", "what_changes": "the impact's energy", "about": "These values are gathered from the members' own records, and the series may have further members that aren't given here. A pair of members is compared in the methods that have both. The methods disagree on it if two put it in opposite orders, each by more than any stated margin, and it's otherwise too close to tell if one is within that margin. Signs are counted likewise. A percentage is null where the mean size is within the margin. Agreement between methods doesn't show that they're right.", "quantities": [{"quantity": "the share of its energy that the projectile takes away, in %", "methods_and_checks": ["Each value is from one trajectory of a neutral atom into a slab at rest, by Born–Oppenheimer dynamics in VASP in the functional that is named. It hasn't been checked against measurements. The periodic cells are small, which can change what leaves and the damage. Such cells were tested against much larger ones with Ar, on a learned potential. Where either cell lost an atom off its top, both lost as many in about 70%. The counts of broken bonds differed by 28% of their mean. Bonds are judged by distance."], "members": [{"member": "15 eV", "note": "In r²SCAN: The Ar is reflected, and keeps 3.33 eV (22.2% of its energy). Nothing else leaves within 217 fs. No bond is left broken or new. Its own record lists a doubt.", "r²SCAN": 22.2}, {"member": "25 eV", "note": "In r²SCAN: The Ar is reflected, and keeps 3.67 eV (14.7% of its energy). Nothing else leaves within 217 fs. No bond is left broken or new. Its own record lists a doubt.", "r²SCAN": 14.7}, {"member": "35 eV", "note": "In r²SCAN: The Ar is reflected, and keeps 3.23 eV (9.2% of its energy). Nothing else leaves within 238 fs. No bond is left broken or new. Its own record lists a doubt.", "r²SCAN": 9.2}, {"member": "50 eV", "note": "In r²SCAN: The Ar is reflected, and keeps 3.07 eV (6.1% of its energy). Nothing else leaves within 326 fs. No bond is left broken or new.", "r²SCAN": 6.1}]}, {"quantity": "the projectile's greatest depth beneath the host's highest atom, in Å", "methods_and_checks": ["Each value is from one trajectory of a neutral atom into a slab at rest, by Born–Oppenheimer dynamics in VASP in the functional that is named. It hasn't been checked against measurements."], "members": [{"member": "15 eV", "note": "Its own record lists a doubt.", "r²SCAN": -1.16}, {"member": "25 eV", "note": "Its own record lists a doubt.", "r²SCAN": -0.96}, {"member": "35 eV", "note": "Its own record lists a doubt.", "r²SCAN": -0.81}, {"member": "50 eV", "r²SCAN": -0.6}]}, {"quantity": "the greatest kinetic energy of any of the slab's atoms, in eV", "methods_and_checks": ["Each value is from one trajectory of a neutral atom into a slab at rest, by Born–Oppenheimer dynamics in VASP in the functional that is named. It hasn't been checked against measurements."], "members": [{"member": "15 eV", "note": "Its own record lists a doubt.", "r²SCAN": 6.87}, {"member": "25 eV", "note": "Its own record lists a doubt.", "r²SCAN": 13.0}, {"member": "35 eV", "note": "Its own record lists a doubt.", "r²SCAN": 19.7}, {"member": "50 eV", "r²SCAN": 29.97}]}, {"quantity": "the potential energy at the step with the greatest force on the projectile, in eV", "methods_and_checks": ["Single points in VASP on structures from one r²SCAN trajectory for each member, counted from the slab at rest and the projectile far away. All the methods share those structures, and what an impact leaves is partly chance, so their agreement doesn't make a jump between members a trend. No such energy has been checked against a measurement."], "members": [{"member": "15 eV", "note": "Its own record lists a doubt.", "r²SCAN": 7.4, "r²SCAN+rVV10": 7.24, "PBEsol": 7.07, "RPBE": 8.07}, {"member": "25 eV", "note": "Its own record lists a doubt.", "r²SCAN": 11.26, "r²SCAN+rVV10": 11.1, "PBEsol": 10.79, "RPBE": 11.89, "HSE06": 11.21}, {"member": "35 eV", "note": "Its own record lists a doubt.", "r²SCAN": 15.62, "r²SCAN+rVV10": 15.45, "PBEsol": 14.98, "RPBE": 16.22}, {"member": "50 eV", "r²SCAN": 21.69, "r²SCAN+rVV10": 21.52, "PBEsol": 20.87, "RPBE": 22.26}], "agreement": {"margin": 0.2, "all methods": {"on_each_member's_sign": {"agree": 4, "disagree": 0}, "on_each_pair's_order": {"agree": 6, "disagree": 0}}, "r²SCAN+rVV10 against r²SCAN": {"on_each_member's_sign": {"agree": 4, "disagree": 0}, "on_each_pair's_order": {"agree": 6, "disagree": 0}, "mean_difference": -0.165, "mean_absolute_difference_as_percent_of_the_mean_size": 1.2, "mean_absolute_difference_in_changes_between_members_as_percent_of_their_mean_size": 0.1}, "PBEsol against r²SCAN": {"on_each_member's_sign": {"agree": 4, "disagree": 0}, "on_each_pair's_order": {"agree": 6, "disagree": 0}, "mean_difference": -0.565, "mean_absolute_difference_as_percent_of_the_mean_size": 4.0, "mean_absolute_difference_in_changes_between_members_as_percent_of_their_mean_size": 3.5}, "RPBE against r²SCAN": {"on_each_member's_sign": {"agree": 4, "disagree": 0}, "on_each_pair's_order": {"agree": 6, "disagree": 0}, "mean_difference": 0.618, "mean_absolute_difference_as_percent_of_the_mean_size": 4.4, "mean_absolute_difference_in_changes_between_members_as_percent_of_their_mean_size": 0.7}}}]}